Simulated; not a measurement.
{"property": "local vibrational modes of a defect", "host": "silicon", "formula": "Si", "defect": "B on a site of Si paired with an interstitial Ni", "symbol": "B_Si–Ni_i", "charge": "-1", "space_group_of_the_host": "Fd-3m", "series": ["Local modes of B on a site of Si paired with another defect, in silicon", "Local modes of B_Si–Ni_i in silicon, by charge", "Local modes of B_Si–Ni_i(-1) across hosts"], "method": "Every value is calculated by DFT, and not measured, in the plane-wave PAW program VASP 6.6.1, and is in the meta-GGA r²SCAN unless it's under another method's name. The cell has 216 sites, on the lattice of r²SCAN in our DFT code, with one mean-value k-point, a cutoff of 500 eV and the PAW files B_GW, Ni_pv and Si. Its charge has a uniform background, and its forces no correction for that. Each run began with a rough one in PBEsol, from neutral atoms, whose mismatch in charge can set off a BRMIX warning there. The form and spin that it starts from were the lowest at this charge in HSE06, in a search of many sites, shapes and spins in our DFT code, on an earlier build, in which this charge is stable for some Fermi levels. That leaves out states whose carrier spreads into the host's bands. Such a search misses a lower form in about 4% of cases. r²SCAN relaxed that start, and moved the light atom (B#1) by ±0.02 Å along three axes. The other force constants began as the perfect supercell's in r²SCAN, with guessed springs for new bonds. Those that a local mode needs were then calculated, by further moves along it, until at least 95% of it lay along calculated moves. That analysis is by our own code. To compare methods, r²SCAN, the screened hybrid HSE06 and the GGAs PBEsol and RPBE were each set to relax the defect in a cell of 64 sites with one k-point, and to move it there along the highest of those modes, up to three (only the highest of a degenerate set), allowing for a small change in their shape. All keep that one lattice. Each method's own would change its values. There is no dispersion term, spin–orbit coupling, temperature or zero-point expansion of the lattice.", "lab_check": "For modes of heavier atoms, r²SCAN passed a check against 45 measured lines in semiconductors, with none in an oxide. It found no mode for one. Its harmonic values of the rest were 2.0% off on average and 9% at worst, and its changes between defects in one host were 8% off, with the right sign in 269 of the 270 that were over 3%. HSE06 was about 2% off, and PBEsol and RPBE 3 to 4% too low. Over both H and heavier atoms, 45 isotope shifts were 4.6% off. Most of the measured lines were read in abstracts, reviews and tables, and no mode in a gap of the host's bands was among them.", "known_error": "In four defects in silicon, a 2×2×2 k-mesh changed the local modes in this cell by at most 1.3%. But it changed the two of H beside Pt by 6% and 25%, and H beside Ag didn't converge on it, so a defect with a deep level and a soft bond can be much further off. Harder PAW files at 950 eV changed 115 defects' modes by 0.5% on average and 7% at most. Moving every atom changed three defects' by at most 0.2%. A mode near a band's edge can count as local in one cell and not in another, and one can be missed if it's weakly localised, above all in a gap, or if it lies mostly on a displaced neighbour. Under 1,000 cm⁻¹ HSE06's values, which come from its forces, are now and then rough. ", "definitions": "A local mode here lies outside the perfect crystal's phonon bands (over 1% above their top, or in a gap and 2.5% clear of them), and has at least 30% of its kinetic energy on the light atoms and their neighbours. The defect's other atoms may have modes of their own, which are given apart, and only where they were calculated and lie over 2% above the bands. The point group is that of the atoms within about 3 Å of the defect, to 0.05 Å. Modes that it makes degenerate are given as one, at their mean, since the cell's shape and its k-points can split them, and can lower the point group too. Wavenumbers are harmonic unless they're called anharmonic, and are for each element's commonest isotope. Whether a mode shows in infrared absorption or Raman scattering isn't calculated. A light atom's force constants and own wavenumbers are with every other atom held, along its three principal axes, and aren't lines of a spectrum. Its quartiles are those of the wavenumbers among which its kinetic energy along that axis is shared once all atoms move. Inside the host's bands these are rough, since they rest mostly on the perfect crystal's force constants, and are no sharp lines. A small v is a vacancy.", "notes": ["The partly guessed force constants suggest a further mode above the host's bands, on the defect's other atoms. It wasn't calculated, and may be false."], "structure_in_r²SCAN": {"shape": "One Ni lies between the sites, with 1 B at 2.02 Å and 9 Si at 2.37 to 2.99 Å. One B lies on a 4-fold site of Si, with 1 Ni at 2.02 Å and 4 Si at 2.03 to 2.14 Å. Those two atoms are 2.02 Å apart.", "point_group": "C3v", "atoms_Å": {"B#1": "0.000 0.000 0.000", "Ni#2": "1.164 1.163 -1.164", "Si#3": "-1.170 -1.171 1.168", "Si#4": "-1.204 1.249 -1.251", "Si#5": "1.249 -1.205 -1.251", "Si#6": "1.250 1.250 1.205"}, "largest_force_left_eV/Å": 0.01}, "electrons_in_r²SCAN": {"net_spin_μB": 0, "least_gap_within_one_spin_at_the_k_point_eV": 0.98, "energies_of_other_net_spins_above_it_unrelaxed_with_64_sites_and_one_k_point_eV": {"2 μB": 1.02}}, "top_of_the_host's_phonon_bands_in_r²SCAN": "519 cm⁻¹, from the force constants of a perfect cell of 216 sites.", "local_modes": [{"r²SCAN_wavenumber_cm⁻¹": 757, "degeneracy": 1, "lies": "46% above the host's phonon bands", "shares_of_its_kinetic_energy": {"B#1": 0.88, "Si#3": 0.09}, "moves_for_a_longest_of_1": {"B#1": "0.58 0.58 -0.58", "Ni#2": "-0.03 -0.03 0.03", "Si#3": "-0.11 -0.11 0.11"}, "changes_of_bonds_with_those_moves": {"B#1–Ni#2": -1.06, "B#1–Si#3": 1.2, "B#1–Si#4": -0.39, "B#1–Si#5": -0.39, "B#1–Si#6": -0.39}, "direction_of_B#1's_move": "0° from a ⟨111⟩ direction", "isotopes_in_r²SCAN": [{"change": "¹⁰B in place of ¹¹B at B#1", "wavenumber_cm⁻¹": 790, "shift_cm⁻¹": 32.5}, {"change": "³⁰Si in place of ²⁸Si at Si#3", "wavenumber_cm⁻¹": 755, "shift_cm⁻¹": -2.2}], "by_method_with_64_sites_and_one_k_point_cm⁻¹": {"r²SCAN": 740, "HSE06": 746, "PBEsol": 723, "RPBE": 721}, "methods'_range_as_%_of_their_mean": 3.4}], "light_atoms_in_r²SCAN": [{"atom": "B#1", "neighbours_Å": {"Ni#2": 2.016, "Si#3": 2.026, "Si#4": 2.139, "Si#5": 2.139, "Si#6": 2.14}, "principal_axes": [{"axis": "-0.58 -0.58 0.58", "force_constant_eV/Å²": 20.8, "own_wavenumber_cm⁻¹": 717, "quartiles_cm⁻¹": [760, 760, 760]}, {"axis": "-0.77 0.63 -0.14", "force_constant_eV/Å²": 7.88, "own_wavenumber_cm⁻¹": 441, "quartiles_cm⁻¹": [350, 490, 510]}, {"axis": "0.28 0.52 0.80", "force_constant_eV/Å²": 7.87, "own_wavenumber_cm⁻¹": 441, "quartiles_cm⁻¹": [350, 490, 510]}]}], "bonds_by_method_with_64_sites_and_one_k_point_Å": {"B#1–Ni#2": {"r²SCAN": 2.008, "HSE06": 2.006, "PBEsol": 2.024, "RPBE": 2.046}}, "host_crystal": {"primitive_cell_Å": ["0.0000 2.7221 -2.7221", "-2.7221 -2.7221 0.0000", "0.0000 2.7221 2.7221"], "supercell_matrices": {"216 sites": [[-3, -6, -3], [-3, 0, 3], [-3, 0, -3]], "64 sites": [[-2, -4, -2], [-2, 0, 2], [-2, 0, -2]]}}, "run_times": ["r²SCAN relaxation, force constants and local modes, in VASP, in the main cell (217 atoms): 8,223 s on 32 vCPUs (AMD EPYC).", "r²SCAN relaxation and displacements, in VASP, in the small cell (65 atoms): 585 s on 16 vCPUs (AMD EPYC).", "HSE06 relaxation and displacements, in VASP, in the small cell, begun again by direct minimisation as density mixing had failed (65 atoms): 3,325 s on 16 vCPUs (AMD EPYC).", "PBEsol relaxation and displacements, in VASP, in the small cell (65 atoms): 170 s on 16 vCPUs (Intel Xeon).", "RPBE relaxation and displacements, in VASP, in the small cell (65 atoms): 184 s on 16 vCPUs (AMD EPYC).", "r²SCAN single point at another spin, in VASP, in the small cell (65 atoms): 172 s on 16 vCPUs (AMD EPYC)."]}